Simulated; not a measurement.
{"property": "segregation of a dopant, solute or vacancy to a planar fault", "host": "Ru", "host_structure": "fcc", "fault": "intrinsic stacking fault on (1 1 1)", "guest": "a vacancy of Ru", "series": ["Guests on sites of Ru at the intrinsic stacking fault on (1 1 1) in fcc Ru"], "definition": "A segregation energy is that of the cell with the guest at a site, less that with it at the reference, 12.0 Å from the fault's middle. A negative one means that the fault binds the guest.", "method": "r²SCAN in VASP 6.6.1, with plane waves and PAW, in a fixed periodic cell of 132 sites, in which the faults lie 24 Å apart and the guest 9.3 Å from its images. The learned potential PET-MAD, which knows no charge, relaxed 15 starts, with the guest or its neighbours pushed off each site. r²SCAN relaxed every atom, from each ideal site, with no shake to break a start's symmetry. It took the PAW file Ru, and our own optimiser moved the atoms. Any Bader charges are critic2's, on VASP's grid, and any moments are within the PAW spheres. The plane waves had a cutoff of 350 eV, with Gaussian smearing of 0.2 eV, and energies are taken to zero width. It was relaxed on 4×4×1 k-points, and its energy is on 7×7×2. Each final structure was run with and without spin, on the coarser mesh, and the lower state kept. PBEsol and RPBE repeated the main sites as single points on r²SCAN's structures, at 350 and 350 eV. The structures were scaled by 0.993 for PBEsol and 1.009 for RPBE, which brings the pure host to that functional's own volume. There is no spin–orbit coupling, and no vibration or temperature. Neighbours are listed out to 3.27 Å, or to 1.22 times the nearest one's distance if that is more. The clean fault's and the perfect crystal's values are from smaller cells, with their own meshes and cutoffs.", "known_errors": "These segregation energies haven't been checked against measurements. Wider or longer cells, or denser k-meshes, moved the energies of ten substitutional solutes in nonmagnetic elemental metals by 0.005 eV (5%) on average, and at most by 0.02. Larger cells weren't tried in compounds. A search with three times the starts and no symmetry changed one of 13 cases drawn at random, none of them an interstitial, by over 0.01 eV. That was Ni in TiN, by 0.06, which can leave its site in several directions. A metal's expansion is an estimate, corrected by the finer mesh's stress and a guessed stiffness, and can differ by 0.05 Å from its relaxed structure's. Any checks and tests that are quoted were made in another program, our DFT code, on like cells. On six nonmagnetic solutes in metals, the two programs' segregation energies differed on average by 0.005 eV (6%) in r²SCAN, and 0.006 (9%) in PBEsol and RPBE.", "segregation_energy_on_the_site_nearest_the_fault's_middle_eV": {"r2SCAN": 0.037, "PBEsol": 0.044, "RPBE": 0.046}, "agreement": "The methods agree on the sign. They span 0.009, or 21% of their mean size.", "lowest_site_near_the_fault": {"height_ang": -5.43, "segregation_energy_eV": {"r2SCAN": -0.088, "PBEsol": -0.088, "RPBE": -0.082}}, "sites": [{"height_ang": -1.05, "segregation_energy_eV": {"r2SCAN": 0.037, "PBEsol": 0.044, "RPBE": 0.046}, "r2SCAN": {"without_the_guest": {"stacking": "hexagonal", "neighbours_ang": "3 Ru at 2.614, 3 Ru at 2.658, 6 Ru at 2.677"}, "neighbours_ang": "3 Ru at 2.582, 6 Ru at 2.649, 3 Ru at 2.664", "segregation_on_the_coarser_mesh_eV": 0.022}}, {"height_ang": -3.22, "segregation_energy_eV": {"r2SCAN": -0.048, "PBEsol": -0.045, "RPBE": -0.043}, "r2SCAN": {"without_the_guest": {"stacking": "cubic", "neighbours_ang": "3 Ru at 2.658, 6 Ru at 2.677, 3 Ru at 2.696"}, "neighbours_ang": "3 Ru at 2.623, 3 Ru at 2.678, 6 Ru at 2.684", "segregation_on_the_coarser_mesh_eV": 0.006}}, {"height_ang": -5.43, "segregation_energy_eV": {"r2SCAN": -0.088, "PBEsol": -0.088, "RPBE": -0.082}, "r2SCAN": {"without_the_guest": {"stacking": "cubic", "neighbours_ang": "3 Ru at 2.666, 6 Ru at 2.677, 3 Ru at 2.696"}, "neighbours_ang": "3 Ru at 2.653, 6 Ru at 2.680, 3 Ru at 2.694", "segregation_on_the_coarser_mesh_eV": -0.061}}, {"height_ang": -9.79, "segregation_energy_eV": {"r2SCAN": -0.006}, "r2SCAN": {"without_the_guest": {"stacking": "cubic", "neighbours_ang": "9 Ru at 2.676, 3 Ru at 2.682"}, "neighbours_ang": "3 Ru at 2.663, 3 Ru at 2.671, 6 Ru at 2.680", "segregation_on_the_coarser_mesh_eV": 0.001}}, {"height_ang": -11.97, "role": "the reference", "stands_at_eV": 0.0, "r2SCAN": {"without_the_guest": {"stacking": "cubic", "neighbours_ang": "12 Ru at 2.676"}, "neighbours_ang": "6 Ru at 2.666, 6 Ru at 2.677"}}], "relaxation_volume_at_the_reference_from_the_cell's_pressure_r2SCAN_ang3": -3.9, "clean_fault_r2SCAN": {"energy_mJ_per_m2": -605, "expansion_along_the_normal_ang": -0.1, "volume_for_each_site_ang3": 13.51}, "perfect_crystal_r2SCAN": {"space_group": "Fm-3m (225)", "unstrained_cell_to_which_the_indices_refer": {"a_ang": 3.786, "b_ang": 3.786, "c_ang": 3.786, "alpha": 90.0, "beta": 90.0, "gamma": 90.0}, "bulk_modulus_at_fixed_shape_and_sites_GPa": 333}, "structures_r2SCAN": {"about": "The atoms are those nearest the guest, in Å from it, with z along the fault's normal.", "cell_ang": [[8.031, -4.637, 0.0], [0.0, 9.273, 0.0], [0.0, 0.0, 23.945]], "at_a_height_of_-1.05_ang": ["Ru 1.297 0.749 2.103", "Ru 0.000 -1.497 2.103", "Ru -1.297 0.749 2.103", "Ru 1.323 2.295 0.002", "Ru 2.649 -0.002 0.002", "Ru -1.326 -2.293 0.002", "Ru 1.326 -2.293 0.002", "Ru -2.649 -0.002 0.002", "Ru -1.323 2.295 0.002", "Ru 1.336 0.772 -2.171", "Ru 0.000 -1.543 -2.171", "Ru -1.336 0.772 -2.171", "Ru -2.669 -1.541 2.096", "Ru 2.669 -1.541 2.096", "Ru 0.000 3.082 2.096", "Ru -2.667 -1.540 -2.142", "Ru 2.667 -1.540 -2.142", "Ru 0.000 3.079 -2.142", "Ru 0.000 0.000 4.274", "Ru 1.338 -3.867 2.103", "Ru -2.680 3.092 2.103", "Ru 2.679 3.086 -2.156", "Ru 4.012 0.777 -2.156", "Ru -1.333 -3.863 -2.156", "Ru 1.333 -3.863 -2.156", "Ru -4.012 0.777 -2.156", "Ru -2.679 3.086 -2.156", "Ru 4.014 2.318 0.000", "Ru 0.000 -4.635 0.000", "Ru -4.014 2.318 0.000"], "at_the_reference": ["Ru 1.337 0.772 -2.173", "Ru -1.337 -0.772 2.173", "Ru 1.337 -0.772 2.173", "Ru 0.000 -1.544 -2.173", "Ru 0.000 1.544 2.173", "Ru -1.337 0.772 -2.173", "Ru 1.339 2.319 0.000", "Ru 2.677 0.000 0.000", "Ru -1.339 -2.319 0.000", "Ru 1.339 -2.319 0.000", "Ru -2.677 0.000 0.000", "Ru -1.339 2.319 0.000", "Ru 2.662 1.537 2.169", "Ru -2.662 -1.537 -2.169", "Ru 0.000 -3.074 2.169", "Ru 2.662 -1.537 -2.169", "Ru -2.662 1.537 2.169", "Ru 0.000 3.074 -2.169", "Ru 4.015 2.318 0.000", "Ru 0.000 4.637 0.000", "Ru 4.015 -2.318 0.000", "Ru 2.679 -3.091 2.188", "Ru 1.337 -3.865 -2.188", "Ru -1.337 3.865 2.188", "Ru -2.679 3.091 -2.188", "Ru 1.335 0.771 4.376", "Ru -1.335 -0.771 -4.376", "Ru 0.000 -1.541 4.376", "Ru 1.335 -0.771 -4.376", "Ru -1.335 0.771 4.376"]}, "run_times": ["r²SCAN relaxation of the perfect crystal, in VASP (1 atoms): 294 s on 16 vCPUs (AMD EPYC).", "r²SCAN relaxation of a fault, with single points of it and of the perfect crystal, in VASP (11 atoms): 1,839 s on 32 vCPUs (AMD EPYC).", "a search of a guest's sites and forms on the learned potential PET-MAD (132 atoms): 58 s on 16 vCPUs (AMD EPYC).", "r²SCAN runs of the wide cell without a guest, in VASP, 2 runs (132 atoms): 3,848 to 8,462 s each on 32 vCPUs (AMD EPYC).", "r²SCAN relaxation and single point of a guest at one site, in VASP, 5 runs (131 atoms): 3,798 to 7,199 s each on 32 vCPUs (AMD EPYC).", "PBEsol search for the perfect crystal's volume, in VASP (1 atoms): 49 s on 16 vCPUs (AMD EPYC).", "PBEsol single points on r²SCAN's structures, in VASP, 4 runs (131 atoms): 1,739 to 2,596 s each on 32 vCPUs (AMD EPYC, Intel Xeon).", "RPBE search for the perfect crystal's volume, in VASP (1 atoms): 65 s on 16 vCPUs (AMD EPYC).", "RPBE single points on r²SCAN's structures, in VASP, 4 runs (131 atoms): 3,160 to 4,033 s each on 32 vCPUs (AMD EPYC)."]}